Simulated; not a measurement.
{"formula": "AuSiAs", "space_group": "C2", "property": "spontaneous polarisation and its reversal", "method": {"name": "r²SCAN, with a search for a non-polar structure from which the Berry phase could be followed, at 0 K", "program": "The DFT code, with our own scripts for that search", "known_error": "The error of these figures isn't known, since our tests against measurement counted no such run."}, "notes": ["Of six far references that were found, DFT was given only the two that a learned potential, PET-OMat, chose after relaxing each itself. No value here is the potential's.", "References were sought only in the crystal's primitive cell. An antipolar order that needs a larger cell wasn't tried, and could lie far lower, even below the crystal.", "The search can miss a real ferroelectric, as in our tests it did NaNO₂, which reverses by turning its groups.", "The values leave out spin–orbit coupling."], "caution": "Some of these results are doubtful; see the notes after them.", "structure": {"cell": {"a": 7.409, "b": 6.152, "c": 6.238, "beta": 119.1}, "sites": [["Au", "4c", 0.2497, 0, 0.2624], ["Si", "4c", 0.1812, 0.8664, 0.5776], ["As", "4c", 0.1881, 0.618, 0.0882]], "relaxed_in": "r²SCAN", "starting_structure": "a guess, made by putting other elements into another crystal's structure, and relaxing or resizing it with learned potentials"}, "values": {"spontaneous_polarisation_μC_per_cm2": null, "switching_barrier_upper_bound_meV_per_atom": null, "polar_well_depth_upper_bound_meV_per_atom": null, "ideal_switching_field_upper_bound_MV_per_cm": null}, "ground_state": {"method": "r²SCAN", "program": "dft", "energy_above_hull_meV_per_atom": 46, "magnetic_order": "none"}, "notes_on_the_results": {"notes": ["This run failed a check, so its figures are only in these notes, as calculated, and aren't given as values. The non-polar structure that was found is so distant that, without a firm path to it, it says little of the polar well.", "No polarisation or barrier is given. The reference is a non-polar structure halfway to the reversed crystal, but it has no gap, or one under 0.15 eV, in r²SCAN (whose gaps are usually too narrow). Each atom is taken straight to a nearby place of its kind in the reversed copy, so routes on which a group turns far, and most on which layers slide, aren't tried.", "Relaxed with its symmetry held, the reference has space group C2/m, and came out 333 meV per atom above the crystal.", "With its own axes and origin, it has a = 8.629 Å, b = 5.116 Å, c = 6.697 Å and beta = 123.23°, with Au at 4i (0.2139, 0, 0.1836), Si at 4i (0.3461, 0, 0.9498) and As at 4i (0.149, 0, 0.5307).", "Another reference, in space group C222, lies 362 meV per atom above the crystal. It gives no polarisation, since it has no gap, or one under 0.15 eV, in r²SCAN (whose gaps are usually too narrow).", "The reference lies so high that it says little of how firmly the crystal is polar, and no depth is given for the polar well.", "The search found only far references, which take a large shear, or a shift of over 1.2 Å for some atom or 0.56 Å as a root mean square. A real crystal may well not switch by so long a route.", "The remaining notes are on the crystal's structure and ground state.", "The crystal lies 46 meV per atom above another structure of this formula, one from our own calculations in space group Cc.", "At its size, the gap in r²SCAN is typically 20 to 40% too narrow, by our tests, and can be under half the real one."]}, "run_times": {"this_property": ["The learned potential PET-OMat, screening of polarisation-switching paths (6 atoms, 6 paths): 16 s on 4 vCPUs (AMD EPYC).", "r²SCAN relaxation, 3 runs (6 atoms): from 16 s (150 k-points, 12 steps) to 19 s (144 k-points, 15 steps) on 4 vCPUs (AMD EPYC), summing to 53 s.", "r²SCAN relaxation, 3 runs (6 atoms): from 8 s (300 k-points, 8 steps) to 13 s (720 k-points, 9 steps) on 16 vCPUs (AMD EPYC), summing to 29 s.", "r²SCAN single point, 2 runs (6 atoms): 11 s (810 k-points) and 12 s (720 k-points) on 4 vCPUs (AMD EPYC).", "Together these used 14 vCPU-minutes."]}}